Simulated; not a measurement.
{"formula": "BaGa4Sb2O12", "space_group": "I4/m", "property": "Bader charges", "method": {"name": "r²SCAN, with Bader's analysis of the density", "program": "our DFT code", "known_error": "In our tests on over 100 crystals, our DFT code's and VASP's mean charges of an element differed by 0.01 e in the median, and by about 0.3 e at most, in perchlorates, where our DFT code's match a calculation with all the electrons."}, "notes": ["A Bader charge is not an oxidation state: in a salt it's usually smaller, and in an alloy it also counts how the atoms share the space.", "Our own script averages the atoms' charges, and gives any maximum of the density on a bond between two like atoms of a non-metal or metalloid to those atoms.", "The values leave out spin–orbit coupling.", "The remaining notes are on the crystal's structure and ground state.", "The gap in r²SCAN is typically 20 to 30% too narrow, by our tests."], "structure": {"cell": {"a": 10.071, "c": 9.047}, "sites": [["Ba", "4e", 0, 0, 0.2174], ["Ga", "16i", 0.1496, 0.3361, 0.1656], ["Sb", "8h", 0.166, 0.6511, 0], ["O", "8h", 0.1516, 0.197, 0], ["O", "8h", 0.1592, 0.4576, 0], ["O", "16i", 0.0411, 0.6695, 0.168], ["O", "16i", 0.1533, 0.2012, 0.3351]], "relaxed_in": "r²SCAN", "starting_structure": "a guess, made by putting other elements into another crystal's structure, and relaxing or resizing it with learned potentials"}, "values": {"mean_charges_e": {"Ba": 1.7, "Ga": 2.02, "Sb": 3.07, "O": -1.32}, "mean_basin_volumes_Å3": {"Ba": 25.8, "Ga": 7.0, "Sb": 8.9, "O": 13.0}}, "ground_state": {"method": "r²SCAN", "program": "our DFT code", "energy_above_hull_meV_per_atom": 0, "magnetic_order": "none"}, "run_times": {"this_property": ["Our DFT code, r²SCAN single point with Bader charges (38 atoms, 96 k-points): 24 s on 16 vCPUs (AMD EPYC)."]}}